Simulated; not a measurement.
{"property": "cleavage with guests", "host": "Mo", "host_structure": "bcc", "plane": "(1 0 0)", "guest": "H between sites", "coverage": "5.03 per nm², which is 1 in 2 of the plane's own cells", "series": ["The cleavage of bcc Mo on (1 0 0), with guests between sites, 1 in 2 cells", "The cleavage of bcc Mo on (1 0 0), with H between sites"], "definition": "The guests lie in an ordered sheet at the cut. The work of separation is the energy to part the crystal at a cut, per unit area, and so is the sum of the two new faces' energies. The rigid one moves the two sides apart with no atom relaxed, and the traction is its slope with the opening. The relaxed work's change for each guest is the guest's energy on the new face less that in the crystal, which is the segregation energy in Rice and Wang's theory of embrittlement. A negative one weakens the crystal. The number of guests is fixed, as in a fast fracture, and every cell is neutral. The relaxed work takes them from their lowest form in the crystal to their lowest on a face, and the rigid one parts the crystal as it has relaxed around them. The rigid values are those of one cut. The cut one layer further along, or one that leaves the guests on the other half, can be weaker. Other defects of the same atoms in the crystal, such as a guest on a host atom's site, with that atom pushed out, weren't searched, and may be lower. The z axis is the plane's normal, so a slab's upper face is (1 0 0).", "method": "r²SCAN in VASP 6.6.1 (a patched build), on 20 sites that are 15.8 Å thick, in a cell of 4.46 × 4.46 Å, with about 12.5 Å of vacuum once they're apart. The learned potential PET-MAD ranked the plane's cuts, of which r²SCAN's lowest was taken, and searched the clean faces for a reconstruction in this cell. It then relaxed the guest from a grid over the faces and from just under them, and from the crystal's empty spheres near the cut, in 146 relaxations. r²SCAN relaxed the lowest forms, and every value and structure here is DFT's. In the crystal the plane's lattice and the cell's lean were held, and its height relaxed on the coarser mesh, so the traction at no opening isn't quite zero. The guest was given no moment of its own in its relaxations. In the guest's relaxations, the host's own atoms were given moments only on a face whose clean form has some. Proposed forms in which a layer peels off, or a whole dense plane of a clean face slides onto other sites, were left out, since in a metastable crystal they begin another phase. The slab's middle, with 4 of its atoms, was held as in the crystal. The rest was relaxed on 36 k-points, and the energy is on 98 k-points, with Methfessel–Paxton smearing of 0.16 eV and, where its faces differ, a dipole correction. A relaxation had that only if the slab has a gap and its two vacuum levels differ by over 1 eV. The closed cell has the same points in the plane, and its cut was opened by lengthening its third vector, with fewer points along that as it opens, which can move the curve's tail by up to 3% of the work. All values are from plane waves to 600 eV and the PAW datasets Mo_sv_GW and H_GW. Stresses were corrected for the basis's Pulay stress. Moments, parallel on each face, were tried on any d elements among the atoms that lose bonds. A magnetic state is given if it's over 4 meV lower, so where moments are just setting in, a traction can be too high by a few per cent of the peak. PBEsol, RPBE and r²SCAN+rVV10 repeated the key energies, and the traction at r²SCAN's peak, as single points on its structures, strained to their own lattices, but for r²SCAN+rVV10, which is on r²SCAN's. The other functionals had the starting moments of r²SCAN's magnetic states, and tried no others. Bader's charges are from critic2. Neighbours are listed out to 3.33 Å, or to 1.22 times the nearest one's distance if that is more, and gaps are those on the k-mesh. There is no spin–orbit coupling, zero-point motion or temperature.", "known_errors": "On the cases calculated so far, the main method passed its check against published measurements, most of them taken from abstracts or at second hand: against hydrogen's measured heats of adsorption on metals, less those of solution, the sign was right in 16 of 16. The size was off by 27% (0.19 eV) at the median of 16, and typically 1.3 times the measured one, and the order was right in 96% of the pairs whose measurements differ by over 30%. In a few tests, a finer k-mesh, a thicker slab or single points in a second code, our DFT code, moved a guest's change in the relaxed work by about 0.01 eV, or under 1% of its cell's work. A harder search of 9 random cases moved none by over 0.01 eV. Those forms are included, but a face, or a guest on a site, may have a lower one too. The changes in the rigid work and the traction depend far more on the guest's form, and on how it lies to the cut: with N in AlN, two equally low forms give the first as 0.0 and −1.0 eV. ", "doubts": ["Some of these results are doubtful; see the notes after them."], "change_in_the_relaxed_work_eV_per_guest": {"r2SCAN": -1.42, "PBEsol": -1.31, "RPBE": -1.36, "r2SCAN+rVV10": -1.42}, "agreement_on_that_change": "The methods agree on the sign. They span 0.11 eV, or 8% of their mean size.", "change_in_the_relaxed_work_percent": {"r2SCAN": -16.9, "PBEsol": -15.1, "RPBE": -18.2, "r2SCAN+rVV10": -15.3}, "change_in_the_rigid_work_eV_per_guest": {"r2SCAN": -1.54, "PBEsol": -1.46, "RPBE": -1.47, "r2SCAN+rVV10": -1.54}, "change_in_the_peak_traction_percent": {"r2SCAN": -14.2, "PBEsol": -12.6, "RPBE": -13.9, "r2SCAN+rVV10": -13.7}, "agreement_on_the_traction's_change": "The methods agree on the sign. They span 1.6 percentage points, or 12% of their mean size.", "relaxed_work_of_separation_J_per_m2": {"with_guests": {"r2SCAN": 5.66, "PBEsol": 6.01, "RPBE": 4.87, "r2SCAN+rVV10": 6.34}, "clean": {"r2SCAN": 6.81, "PBEsol": 7.08, "RPBE": 5.96, "r2SCAN+rVV10": 7.48}}, "peak_traction_GPa": {"with_guests": {"r2SCAN": 36.8, "PBEsol": 36.9, "RPBE": 32.0, "r2SCAN+rVV10": 38.5}, "clean": {"r2SCAN": 42.9, "PBEsol": 42.2, "RPBE": 37.1, "r2SCAN+rVV10": 44.6}}, "cut": {"bonds_broken_in_the_cell": "8 Mo–Mo of 2.73 Å, 4 Mo–Mo of 3.15 Å", "outermost_atoms": "2 Mo on both faces", "gap_between_its_atomic_planes_ang": 1.58}, "perfect_crystal_r2SCAN": {"space_group": "Im-3m (229)", "conventional_cell_to_which_the_indices_refer": {"a_ang": 3.151}, "atoms": [{"element": "Mo", "neighbours_ang": "8 Mo at 2.729, 6 Mo at 3.151", "bader_charge_e": 0.0}]}, "guest_in_the_crystal_r2SCAN": {"distance_from_the_cut's_middle_ang": 0.0, "neighbours_ang": "4 Mo at 1.837, 4 Mo at 2.879", "bader_charge_e": -0.54, "expansion_along_the_normal_on_the_coarser_mesh_ang": 0.12, "that_on_the_finer_mesh_estimated_from_its_remaining_stress_ang": 0.09, "starts_on_the_coarser_mesh": [{"start": "one of the search's", "ended": "as the one given"}, {"start": "one of the search's", "energy_eV": 0.06, "distance_from_the_cut's_middle_ang": 0.82, "neighbours_ang": "4 Mo at 1.843, 2 Mo at 2.741, 2 Mo at 2.902"}, {"start": "a shake of the best", "energy_eV": 0.0}], "structure": {"cell_ang": [[3.151, -3.151, 0.0], [3.151, 3.151, 0.0], [0.0, 0.0, 15.874]], "atoms_ang": ["Mo 1.587 -1.553 0.848", "Mo 3.165 -3.175 2.395", "Mo 4.739 -4.753 3.997", "Mo 6.312 -6.327 5.540", "Mo 7.890 -7.903 7.149", "Mo 9.465 -9.478 8.698", "Mo 11.042 -11.056 10.308", "Mo 12.615 -12.630 11.850", "Mo 14.193 -14.203 13.452", "Mo 15.816 -15.781 14.999", "Mo 4.739 -1.647 0.848", "Mo 6.312 -3.175 2.395", "Mo 7.890 -4.749 3.997", "Mo 9.468 -6.327 5.540", "Mo 11.042 -7.902 7.149", "Mo 12.618 -9.478 8.698", "Mo 14.193 -11.052 10.308", "Mo 15.770 -12.630 11.850", "Mo 17.344 -14.207 13.452", "Mo 18.873 -15.781 14.999", "H 17.344 -12.630 15.861"]}}, "guest_on_a_face_r2SCAN": {"face": "upper", "height_over_the_host's_outermost_atom_ang": 1.43, "neighbours_ang": "2 Mo at 1.911", "bader_charge_e": -0.47, "work_function_eV": {"upper_face": 4.63, "lower_face": 3.98}, "starts_on_the_coarser_mesh": [{"start": "one of the search's", "ended": "as the one given"}, {"start": "one of the search's", "energy_eV": 0.43, "face": "upper", "height_over_the_host's_outermost_atom_ang": 0.58, "neighbours_ang": "1 Mo at 2.022, 2 Mo at 2.039, 1 Mo at 2.667, 1 Mo at 2.737, 1 Mo at 3.291"}, {"start": "one of the search's", "energy_eV": 0.33, "face": "upper", "height_over_the_host's_outermost_atom_ang": 0.53, "neighbours_ang": "2 Mo at 2.019, 1 Mo at 2.297, 1 Mo at 2.310, 1 Mo at 2.586"}, {"start": "a shake of the best", "energy_eV": 0.0}], "structure": {"cell_ang": [[3.151, -3.151, 0.0], [3.151, 3.151, 0.0], [0.0, 0.0, 26.7]], "atoms_ang": ["Mo 1.759 -1.406 6.363", "Mo 3.142 -3.162 7.798", "Mo 4.730 -4.724 9.410", "Mo 6.302 -6.302 10.959", "Mo 7.878 -7.878 12.553", "Mo 9.454 -9.454 14.128", "Mo 11.024 -11.031 15.721", "Mo 12.605 -12.604 17.276", "Mo 14.193 -14.177 18.870", "Mo 15.700 -16.062 20.377", "Mo 4.544 -1.744 6.363", "Mo 6.312 -3.140 7.798", "Mo 7.875 -4.729 9.410", "Mo 9.454 -6.303 10.959", "Mo 11.030 -7.878 12.553", "Mo 12.605 -9.454 14.128", "Mo 14.187 -11.028 15.721", "Mo 15.758 -12.606 17.276", "Mo 17.321 -14.184 18.870", "Mo 18.965 -15.450 20.377", "H 3.151 1.576 21.804"]}}, "clean_slab_r2SCAN": {"work_function_eV": 3.97, "largest_move_from_the_crystal's_sites_ang": 0.27, "gain_over_the_plane's_own_cell_by_reconstructing_J_per_m2": 0.15}, "rigid_opening_with_guests_r2SCAN": {"columns": ["opening_ang", "energy_J_per_m2", "traction_GPa", "largest_moment_muB"], "rows": ["0 | 0.0 | 1.2 | –", "0.25 | 0.351 | 25.1 | –", "0.45 | 0.953 | 34.1 | –", "0.65 | 1.671 | 36.8 | –", "0.9 | 2.575 | 35.1 | –", "1.4 | 4.109 | 25.2 | –", "2.2 | 5.456 | 10.4 | 0.53", "apart | 6.329 | – | 0.52"]}, "rigid_opening_clean_r2SCAN": {"columns": ["opening_ang", "energy_J_per_m2", "traction_GPa", "largest_moment_muB"], "rows": ["0 | 0.0 | -0.46 | –", "0.25 | 0.418 | 31.0 | –", "0.45 | 1.153 | 40.9 | –", "0.65 | 2.0 | 42.9 | –", "0.9 | 3.051 | 40.6 | –", "1.4 | 4.792 | 29.3 | –", "2.2 | 6.391 | 12.4 | 0.62", "apart | 7.572 | – | 0.74"]}, "notes_on_the_results": {"doubts": ["From either of two starts, a single point for PBEsol's value kept under half the moments of the state that it repeats, so it may be another magnetic state's.", "From either of two starts, a single point for RPBE's value kept under half the moments of the state that it repeats, so it may be another magnetic state's.", "r²SCAN gave the host's atoms at the faces moments of up to 0.74 μB, though the crystal isn't a magnet. It tends to overstate metals' magnetism."]}, "run_times": ["r²SCAN relaxation of the crystal, in VASP (1 atoms): 178 s on 16 vCPUs (AMD EPYC).", "a search of cuts and their faces on the learned potential PET-MAD (10 atoms): 68 s on 16 vCPUs (Intel Xeon).", "r²SCAN relaxation of a slab, in VASP, 3 runs (10 to 20 atoms): 397 to 2,352 s each on 16 vCPUs (AMD EPYC).", "r²SCAN trial of moments, in VASP, 2 runs (10 to 20 atoms): 2,123 to 2,384 s each on 16 vCPUs (AMD EPYC).", "r²SCAN relaxation of a slab, from a shake, in VASP, 2 runs (10 to 20 atoms): 1,091 to 3,665 s each on 16 vCPUs (AMD EPYC).", "a search of faces in a wider cell on the learned potential PET-MAD (20 atoms): 86 s on 16 vCPUs (AMD EPYC).", "a search of a guest's sites on the learned potential PET-MAD (20 atoms): 30 s on 16 vCPUs (Intel Xeon).", "r²SCAN single point of the closed cell, in VASP, 2 runs (20 atoms): 471 to 915 s each on 16 vCPUs (AMD EPYC).", "r²SCAN single point of a slab, in VASP, 2 runs (20 atoms): 1,610 to 3,441 s each on 16 vCPUs (AMD EPYC).", "r²SCAN single point of a partly opened cut, in VASP, 6 runs (20 atoms): 785 to 2,858 s each on 16 vCPUs (AMD EPYC, Intel Xeon).", "PBEsol relaxation of the crystal, in VASP (1 atoms): 78 s on 16 vCPUs (AMD EPYC).", "PBEsol single point of the closed cell, in VASP (20 atoms): 381 s on 16 vCPUs (Intel Xeon).", "PBEsol single point of a slab, in VASP, 3 runs (20 atoms): 751 to 1,593 s each on 16 vCPUs (AMD EPYC).", "PBEsol single point of a partly opened cut, in VASP (20 atoms): 456 s on 16 vCPUs (Intel Xeon).", "RPBE relaxation of the crystal, in VASP (1 atoms): 36 s on 16 vCPUs (AMD EPYC).", "RPBE single point of the closed cell, in VASP (20 atoms): 358 s on 16 vCPUs (AMD EPYC).", "RPBE single point of a slab, in VASP, 3 runs (20 atoms): 783 to 1,218 s each on 16 vCPUs (AMD EPYC).", "RPBE single point of a partly opened cut, in VASP (20 atoms): 542 s on 16 vCPUs (Intel Xeon).", "r²SCAN+rVV10 single point of the closed cell, in VASP (20 atoms): 754 s on 16 vCPUs (Intel Xeon).", "r²SCAN+rVV10 single point of a slab, in VASP, 2 runs (20 atoms): 1,457 to 2,324 s each on 16 vCPUs (AMD EPYC).", "r²SCAN+rVV10 single point of a partly opened cut, in VASP (20 atoms): 850 s on 16 vCPUs (Intel Xeon).", "a search of a guest's sites under the faces on the learned potential PET-MAD, 2 runs (20 atoms): 34 to 46 s each on 16 vCPUs (AMD EPYC, Intel Xeon).", "r²SCAN relaxation of a slab, in VASP, 3 runs (21 atoms): 2,727 to 4,149 s each on 32 vCPUs (AMD EPYC).", "r²SCAN relaxation of a slab, from a shake, in VASP (21 atoms): 2,528 s on 32 vCPUs (AMD EPYC).", "a search of a guest's sites in the crystal on the learned potential PET-MAD (20 atoms): 44 s on 16 vCPUs (Intel Xeon).", "r²SCAN relaxation of the crystal with its guest, in VASP, 2 runs (21 atoms): 698 to 874 s each on 32 vCPUs (AMD EPYC, Intel Xeon).", "r²SCAN relaxation of the crystal with its guest, from a shake, in VASP (21 atoms): 1,450 s on 32 vCPUs (Intel Xeon).", "r²SCAN single point of the closed cell, in VASP (21 atoms): 506 s on 32 vCPUs (AMD EPYC).", "r²SCAN single point of a slab, in VASP, 2 runs (21 atoms): 2,214 to 4,903 s each on 32 vCPUs (AMD EPYC, Intel Xeon).", "r²SCAN single point of a partly opened cut, in VASP, 6 runs (21 atoms): 589 to 11,866 s each on 32 vCPUs (AMD EPYC, Intel Xeon).", "PBEsol single point of the closed cell, in VASP (21 atoms): 327 s on 32 vCPUs (AMD EPYC).", "PBEsol single point of a slab, in VASP, 3 runs (21 atoms): 706 to 2,129 s each on 32 vCPUs (AMD EPYC, Intel Xeon).", "PBEsol single point of a partly opened cut, in VASP (21 atoms): 442 s on 32 vCPUs (AMD EPYC).", "RPBE single point of the closed cell, in VASP (21 atoms): 335 s on 32 vCPUs (AMD EPYC).", "RPBE single point of a slab, in VASP, 3 runs (21 atoms): 853 to 3,057 s each on 32 vCPUs (AMD EPYC).", "RPBE single point of a partly opened cut, in VASP (21 atoms): 337 s on 32 vCPUs (Intel Xeon).", "r²SCAN+rVV10 single point of the closed cell, in VASP (21 atoms): 650 s on 32 vCPUs (Intel Xeon).", "r²SCAN+rVV10 single point of a slab, in VASP, 2 runs (21 atoms): 1,664 to 3,011 s each on 32 vCPUs (AMD EPYC).", "r²SCAN+rVV10 single point of a partly opened cut, in VASP (21 atoms): 801 s on 32 vCPUs (AMD EPYC)."]}